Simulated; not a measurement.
{"formula": "La3As2", "space_group": "R-3m", "property": "a calculation that gave no result", "of": {"calculation": "magnetocrystalline anisotropy", "settings": {"functional": "r2SCAN", "self-consistent": false}}, "method": {"name": "magnetocrystalline anisotropy, for the crystal as relaxed in r²SCAN+rVV10", "program": "dft"}, "notes": ["The remaining notes are on the crystal's structure and ground state.", "r²SCAN+rVV10 can give a metal moments that are too large, or that the real one lacks, and can choose the wrong order."], "structure": {"cell": {"a": 4.309, "c": 30.78}, "sites": [["La", "3a", 0, 0, 0], ["La", "6c", 0, 0, 0.2198], ["As", "6c", 0, 0, 0.3924]], "relaxed_in": "r²SCAN+rVV10", "starting_structure": "a guess, made by putting other elements into a known structure and scaling its cell"}, "ground_state": {"method": "r²SCAN+rVV10", "program": "dft", "energy_above_hull_meV_per_atom": 59, "magnetic_order": "antiferromagnetic"}, "notes_on_the_results": {"notes": ["The anisotropy is not settled, since the spins' response to spin–orbit coupling could not be solved."]}, "run_times": {"this_calculation": ["r²SCAN single point with force-theorem magnetic anisotropy, stopped by an error (10 atoms, 169 k-points, spin-polarised): 60 s on 16 vCPUs (Intel Xeon)."]}}